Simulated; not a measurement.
{"material": "Pbcn ZnTa₂O₆(010) on P2₁2₁2₁ ZnO₂H₂(001)", "family": "junctions of semiconductors and insulators", "design": {"substrate": "ZnO2H2", "film": "ZnTa2O6", "fit": 1}, "method": "Our DFT code. r²SCAN+rVV10 with PAW at 480 eV and a dipole correction, on two stoichiometric slabs that meet at one interface, in vacuum. A metal's slab is about 12 Å thick, and another's about 18 to 22 Å, or less in the densest crystals. The learned potential PET-MAD, with D3, thins the strained film, relaxes each slab's far face, and searches the placings of a few stored endings. It moves a magnetic metal, and some other magnets, only as a whole, and those thin as a usual metal does. For up to three pairs of endings, DFT then relaxes up to 6 Å on each side of the interface, with the rest of the film rigid, and the same atoms of each slab alone. The values are those of the pair with the highest work of separation less the cost of its two cuts, which is the potential's less what the bare slabs gain in DFT. Band edges are the unstrained bulk crystals' in HSE06, plus spin–orbit shifts from r²SCAN in VASP where an element is as heavy as Cu (in a magnet, only with Se, Br, Te or I). They are lined up by the atoms' potentials in each slab's middle, and followed to the interface along any field there. Where a metal's carriers enter r²SCAN's own bands, they are read just behind the relaxed atoms. The crystals were relaxed once beforehand in VASP's r²SCAN+rVV10, and PET-MAD ranked their faces.", "check_against_measurements": {"summary": "The valence offsets were compared with published measurements on 103 pairs, whatever face was measured, and the conduction offsets on 40, many of them derived from measured gaps. They were 0.91 and 0.93 eV off (root mean square). Half of the valence offsets were within 0.38 eV, but 19 missed by over 1 eV, and the worst by 3.9 eV. Sorted afterwards, those with a face that is said to be made neutral by a partly filled plane, or with a warning of a field, did no better than predicting no change, and those with a gap of over 6 eV were about 1.2 eV off. The work and the dipole are unchecked. About a fifth of the library was added after this comparison: most of its magnets, ordered alloys and semimetals, every crystal of over 24 atoms, and those with Pr, Nd or a noble gas.", "properties": {"valence offset": {"bar": "missed, with a mean error in a change of 0.92 eV, against a bar of 0.35 and 1.76 for predicting no change", "least_change_taken_as_resolved": "0.95 eV"}, "conduction offset": {"bar": "missed, with a mean error in a change of 0.70 eV, against a bar of 0.35 and 1.42 for predicting no change", "least_change_taken_as_resolved": "0.95 eV"}}}, "no_result": "The band edges of bulk ZnTa₂O₆ couldn't be calculated, so no DFT was run on the interface. The electrons did not reach self-consistency.", "run_times": ["structure search with the learned potential PET-MAD and D3 (104 atoms): 234 s on 16 vCPUs (AMD EPYC).", "r²SCAN+rVV10 potentials and edges of a bulk crystal in our DFT code, 2 runs (20 to 36 atoms): 7 to 16 s each on 16 vCPUs (AMD EPYC, Intel Xeon).", "HSE06 band edges of a bulk crystal in our DFT code (20 atoms): 19 s on 16 vCPUs (AMD EPYC).", "HSE06 band edges of a bulk crystal in our DFT code (36 atoms): 21 s on 60 vCPUs (AMD EPYC)."]}